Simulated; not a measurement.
{"formula": "SrPd(SeO3)2", "space_group": "C2/c", "property": "phonon spectrum", "method": {"name": "harmonic phonons by finite displacements in r²SCAN", "program": "The DFT code for the forces and phonopy 4.13 for the dynamical matrices, with our own scripts for the force constants, their interpolation and the sums", "known_error": "In our tests of r²SCAN on insulators without moments, the highest optical frequency at Γ, without any longitudinal shift, was typically 1.3% from the measured one (91 crystals) and the entropy at 298 K 1.2% (62), with nine in ten within about 6 and 4%, but one soft polar mode was 30% too low. Those tests had phonopy's usual interpolation, and not this one, which hasn't been tested against measurement. It's least sure for the softest sound waves, which it can make too stiff or too soft, and so for the displacements, above all in layers, chains or molecules."}, "notes": ["The force constants are from frozen waves at 6 distinct wavevectors, on a superlattice that is at least 9 Å across. One further wave was calculated apart, and the interpolation doesn't use it.", "The LO–TO splitting is from Born charges and ε∞ found by perturbation theory with r²SCAN.", "The optical frequencies at Γ are without the shift of the longitudinal modes.", "On a superlattice under 10 Å across the displacements may be off by 5% or more, since it has few of the long waves on which they rest.", "The sums over the modes are given whether or not the crystal survives to each temperature, and leave out anharmonicity and thermal expansion.", "An instability between the calculated wavevectors could be missed, as could a weak one to a uniform strain.", "The Debye temperature is that of a Debye spectrum with the same mean frequency, and can lie far from the usual one, which rests on the sound waves.", "Wavevectors q are in the reciprocal axes of the conventional cell.", "The remaining notes are on the crystal's structure and ground state.", "In our tests on compounds of Rh, Ir, Pd, Pt or Au with oxygen or a halogen, the gap in r²SCAN was typically 30 to 50% narrower than HSE06's, which may itself be too wide."], "values": {"has_imaginary_modes": false, "highest_frequency_cm-1": 862, "optical_frequencies_at_gamma_cm-1": [39, 49, 61, 64, 78, 84, 91, 95, 96, 117, 120, 123, 126, 128, 140, 162, 170, 170, 172, 174, 188, 195, 198, 225, 237, 239, 257, 264, 268, 280, 283, 303, 312, 375, 376, 376, 380, 480, 481, 509, 510, 547, 547, 579, 595, 620, 628, 633, 634, 698, 718, 725, 727, 824, 857, 857, 860], "highest_longitudinal_frequency_at_gamma_cm-1": 862, "frequencies_at_zone_boundary_cm-1": {"q = (0, 0, 1/2)": [22, 22, 34, 34, 46, 46, 67, 67, 89, 89, 97, 97, 120, 120, 124, 124, 136, 136, 168, 168, 173, 173, 190, 190, 197, 197, 228, 228, 251, 251, 265, 265, 282, 282, 309, 309, 375, 375, 379, 379, 480, 480, 510, 510, 547, 547, 595, 595, 628, 628, 633, 633, 716, 716, 726, 726, 857, 857, 859, 859], "q = (1, 0, 0)": [36, 41, 54, 66, 80, 81, 89, 94, 109, 109, 115, 117, 118, 125, 127, 135, 142, 144, 147, 148, 157, 160, 170, 172, 187, 190, 220, 230, 234, 247, 262, 271, 271, 278, 306, 310, 371, 375, 389, 394, 487, 488, 513, 515, 539, 550, 583, 592, 632, 635, 640, 641, 714, 722, 743, 745, 824, 829, 838, 843], "q = (1, 0, 1/2)": [40, 40, 59, 59, 83, 83, 91, 91, 108, 108, 112, 112, 128, 128, 132, 132, 140, 140, 148, 148, 157, 157, 172, 172, 189, 189, 224, 224, 242, 242, 264, 264, 277, 277, 308, 308, 373, 373, 392, 392, 487, 487, 514, 514, 544, 544, 588, 588, 634, 634, 640, 640, 718, 718, 744, 744, 826, 826, 841, 841], "q = (1/2, 1/2, 0)": [50, 62, 63, 69, 71, 89, 89, 93, 96, 102, 103, 112, 112, 125, 131, 132, 144, 146, 148, 166, 180, 184, 196, 199, 201, 206, 219, 226, 231, 244, 247, 253, 256, 268, 282, 284, 367, 374, 389, 397, 491, 505, 530, 536, 537, 541, 560, 566, 620, 638, 668, 700, 711, 724, 729, 757, 830, 834, 836, 841], "q = (1/2, 1/2, 1/2)": [55, 57, 63, 64, 79, 85, 86, 95, 98, 98, 106, 113, 114, 115, 135, 136, 142, 143, 154, 159, 181, 185, 197, 198, 203, 204, 218, 226, 231, 245, 248, 251, 256, 269, 282, 283, 368, 372, 391, 396, 492, 504, 530, 536, 536, 541, 562, 563, 620, 638, 668, 700, 711, 719, 734, 756, 830, 834, 837, 841]}, "dispersion_cm-1": {"(ζ, 0, 0)": {"ζ = 0": [0, 0, 0, 39, 49, 61, 64, 78, 84, 91, 95, 100, 117, 120, 123, 126, 140, 140, 162, 169, 170, 172, 176, 188, 195, 198, 225, 237, 241, 257, 264, 268, 280, 284, 312, 317, 375, 376, 380, 380, 480, 481, 509, 513, 547, 547, 580, 595, 628, 633, 633, 634, 718, 725, 727, 739, 827, 857, 857, 860], "ζ = 1/2*": [26, 40, 51, 52, 61, 65, 75, 91, 93, 98, 102, 107, 120, 121, 129, 136, 138, 145, 152, 152, 166, 171, 174, 175, 191, 193, 226, 227, 244, 246, 262, 264, 280, 280, 310, 312, 372, 374, 385, 389, 484, 486, 511, 513, 543, 550, 581, 597, 627, 634, 636, 637, 708, 726, 739, 741, 828, 836, 848, 851], "ζ = 1": [36, 41, 54, 66, 80, 81, 89, 94, 109, 109, 115, 117, 118, 125, 127, 135, 142, 144, 147, 148, 157, 160, 170, 172, 187, 190, 220, 230, 234, 247, 262, 271, 271, 278, 306, 310, 371, 375, 389, 394, 487, 488, 513, 515, 539, 550, 583, 592, 632, 635, 640, 641, 714, 722, 743, 745, 824, 829, 838, 843]}, "(0, ζ, 0)": {"ζ = 0": [0, 0, 0, 39, 50, 61, 64, 78, 84, 91, 96, 103, 117, 120, 123, 128, 129, 140, 162, 169, 170, 172, 174, 188, 195, 198, 234, 237, 239, 257, 264, 268, 283, 286, 303, 312, 375, 376, 376, 395, 480, 481, 510, 512, 547, 547, 579, 597, 620, 633, 634, 692, 698, 725, 727, 767, 824, 857, 857, 860], "ζ = 1/2*": [45, 64, 69, 69, 76, 83, 88, 93, 95, 103, 106, 110, 111, 127, 128, 136, 143, 143, 151, 164, 180, 185, 197, 199, 202, 205, 221, 223, 239, 239, 240, 249, 264, 266, 283, 285, 365, 375, 389, 399, 495, 502, 532, 536, 537, 540, 559, 565, 628, 631, 682, 683, 712, 724, 737, 754, 830, 834, 838, 839], "ζ = 1": [36, 41, 54, 66, 80, 81, 89, 94, 109, 109, 115, 117, 118, 125, 127, 135, 142, 144, 147, 148, 157, 160, 170, 172, 187, 190, 220, 230, 234, 247, 262, 271, 271, 278, 306, 310, 371, 375, 389, 394, 487, 488, 513, 515, 539, 550, 583, 592, 632, 635, 640, 641, 714, 722, 743, 745, 824, 829, 838, 843]}, "(0, 0, ζ)": {"ζ = 0": [0, 0, 0, 39, 49, 61, 64, 78, 84, 91, 95, 96, 117, 120, 123, 126, 129, 140, 169, 170, 172, 174, 188, 192, 196, 198, 225, 237, 240, 257, 264, 268, 280, 283, 307, 312, 375, 376, 379, 380, 480, 481, 509, 511, 547, 547, 595, 595, 628, 629, 633, 634, 716, 718, 725, 727, 857, 857, 859, 860], "ζ = 1/4*": [11, 17, 24, 32, 49, 54, 70, 72, 81, 94, 96, 97, 118, 121, 121, 127, 130, 139, 169, 169, 173, 174, 189, 192, 196, 198, 225, 232, 245, 256, 264, 267, 281, 283, 307, 311, 375, 376, 379, 380, 480, 481, 509, 510, 547, 547, 595, 595, 628, 629, 633, 634, 716, 717, 725, 726, 857, 857, 859, 860], "ζ = 1/2": [22, 22, 34, 34, 46, 46, 67, 67, 89, 89, 97, 97, 120, 120, 124, 124, 136, 136, 168, 168, 173, 173, 190, 190, 197, 197, 228, 228, 251, 251, 265, 265, 282, 282, 309, 309, 375, 375, 379, 379, 480, 480, 510, 510, 547, 547, 595, 595, 628, 628, 633, 633, 716, 716, 726, 726, 857, 857, 859, 859]}}, "density_of_states": {"bin_width_cm-1": 50, "percent_of_modes": [3, 13, 15, 11, 9, 9, 1, 7, 0, 2, 7, 4, 4, 2, 6, 1, 6, 1]}, "mean_frequency_cm-1": 340, "mean_frequency_by_element_cm-1": {"Sr": 122, "Pd": 189, "Se": 247, "O": 432}, "debye_temperature_of_the_mean_frequency_K": 652, "widest_gap_cm-1": 81, "branch_groups": [{"branches": 36, "range_cm-1": [0, 319], "kinetic_energy_percent": {"O": 42, "Se": 26, "Sr": 17, "Pd": 15}}, {"branches": 4, "range_cm-1": [365, 399], "kinetic_energy_percent": {"O": 90}}, {"branches": 8, "range_cm-1": [480, 606], "kinetic_energy_percent": {"O": 86}}, {"branches": 8, "range_cm-1": [620, 767], "kinetic_energy_percent": {"O": 86, "Se": 14}}, {"branches": 4, "range_cm-1": [824, 862], "kinetic_energy_percent": {"O": 85, "Se": 15}}], "zero_point_energy_meV_per_atom": 63.2, "vibrational_free_energy_meV_per_atom": {"50 K": 63, "100 K": 60, "200 K": 47, "298 K": 26, "600 K": -74, "1000 K": -262}, "vibrational_entropy_J_per_K_mol_atoms": {"50 K": 2.6, "100 K": 7.8, "200 K": 16.8, "298 K": 23.9, "600 K": 38.8, "1000 K": 51.0}, "isochoric_heat_capacity_J_per_K_mol_atoms": {"50 K": 4.9, "100 K": 10.1, "200 K": 16.0, "298 K": 19.3, "600 K": 23.1, "1000 K": 24.2}, "isochoric_specific_heat_at_298_K_J_per_g_K": 0.43, "mean_on_site_force_constant_N_per_m": {"Sr": 90, "Pd": 345, "Se": 530, "O": 230}, "rms_displacement_along_one_axis_at_298_K_Å": {"Sr": 0.105, "Pd": 0.096, "Se": 0.102, "O": 0.123}, "rms_displacement_along_one_axis_at_0_K_Å": {"Sr": 0.044, "Pd": 0.037, "Se": 0.041, "O": 0.064}, "rms_displacement_by_axis_at_298_K_Å": {"Sr": {"a": 0.113, "b": 0.107, "c": 0.094}, "Pd": {"a": 0.112, "b": 0.081, "c": 0.091}, "Se": {"a": 0.109, "b": 0.097, "c": 0.099}, "O": {"a": 0.143, "b": 0.111, "c": 0.113}}}, "structure": {"cell": {"a": 8.161, "b": 5.187, "c": 15.038, "beta": 91.53}, "sites": [["Sr", "4e", 0, 0.0587, 0.25], ["Pd", "4a", 0, 0, 0], ["Se", "8f", 0.1423, 0.4924, 0.0946], ["O", "8f", 0.0484, 0.2122, 0.6099], ["O", "8f", 0.0325, 0.2977, 0.4147], ["O", "8f", 0.2005, 0.4278, 0.1993]], "relaxed_in": "r²SCAN", "starting_structure": "a guess, made by putting other elements into another crystal's structure, and relaxing or resizing it with learned potentials"}, "ground_state": {"method": "r²SCAN", "program": "dft", "energy_above_hull_meV_per_atom": 0, "magnetic_order": "none"}, "notes_on_the_results": {"notes": ["For the interpolation, each force constant, apart from the dipoles' part, which is summed by Ewald's method, is shared among its pair's periodic images, with weights that fall as the seventh power of their distance, and the shares are then adjusted to meet Born and Huang's conditions of rotational invariance and zero stress. That leaves the modes at the superlattice's own wavevectors as they were calculated.", "Calculated apart, the lowest mode is 18 cm⁻¹ at q = (2/5, 0, −1/5), where the interpolation gives 19.", "The zone's boundary is listed only where a wave doubles the cell. The softest mode there has 35% of its kinetic energy on Se, 23% on O, 21% on Sr and 20% on Pd, and moves the atoms mostly along a.", "The dispersion's lines are in the reciprocal axes of the conventional cell, and run from Γ up to the wave that doubles the primitive cell. A point with * is interpolated, which is least sure for the lowest branches, and can make a real mode imaginary, or an imaginary one real. At ζ = 0 the longitudinal modes have their shift for that direction. On a superlattice under 10 Å across, a low mode with * can be off by half or more, as one was in our test of HfVGe."]}, "run_times": {"this_property": ["r²SCAN single point, 162 runs: from 12 s (20 atoms, 96 k-points) to 2.7 min (100 atoms, 24 k-points) on 16 vCPUs, summing to 1.9 h.", "r²SCAN DFPT permittivity and Born charges with their ground state (20 atoms, 48 k-points, further k-points of its own for the field's response): 27 s on 16 vCPUs (AMD EPYC).", "phonopy, phonon spectrum and thermal properties from given force constants (20 atoms): 5 s on 4 vCPUs (AMD EPYC).", "phonopy, phonon spectrum and thermal properties from given force constants (20 atoms): 37 s on 1 vCPU (Intel Xeon).", "phonopy, phonon density of states from given force constants (20 atoms): 11 s on 1 vCPU (Intel Xeon).", "phonopy, phonon dispersion from given force constants (20 atoms): 1 s on 1 vCPU (Intel Xeon).", "Together these used 30 vCPU-hours."]}}